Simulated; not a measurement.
{"reaction": "MoCp2 + SiH2Cl2 → Mo(SiH2Cl)Cp2Cl", "what": "Oxidative addition in the gas: the metal inserts into the Si–Cl bond of SiH2Cl2.", "abbreviations": {"Cp": "cyclopentadienyl, C5H5"}, "about": "One reaction of two uncharged molecules in the gas. The first is a precursor for atomic layer or chemical vapour deposition, a fragment of one or the product of its earlier exchanges, and the other a co-reactant, etchant, by-product or radical that it may meet. Such reactions run where doses overlap, and are only analogues of those on a surface. The reaction was listed by rule, so the same pair may react faster in another way, and its molecules may never have been made. Each is taken as a monomer, though some, such as BH3 and many of Al's, dimerise. Formulas show which atoms are joined, and no multiple bonds.", "method": {"program": "PySCF 2.15.1, in Gaussian basis sets with density fitting. Elements beyond Kr have scalar-relativistic core potentials, and lighter ones no relativity.", "search": "The learned potential OrbMol-v2 searched each molecule's shapes, conformers and spins. It sought the path from random guesses with the bonds half made, and by drawing the free molecules together, and followed each saddle down on both sides. Isomers of one complex are taken to interconvert freely.", "structures": "The lowest few forms of each molecule and the lowest path's saddles were relaxed in ωB97X-D3(BJ), in def2-TZVP with def2-SVP on C and H. So were that path's intermediates, and the reactants' complex and the deepest one where the potential binds them by over 34 kJ/mol, in one whole spin. That functional also gave the harmonic vibrations (by finite differences), the dipoles, the Mayer bond orders and the Hirshfeld charges, whose free atoms are spherical, spin-restricted Hartree–Fock ones.", "energies": "Single points on those structures in def2-TZVPD, with no counterpoise correction. ωB97M-V is the main method, and each molecule has the spin that is lowest in it. Open shells are unrestricted, and so is a singlet saddle, pair's complex or molecule with a partly filled d shell, where ωB97X-D3(BJ) finds that lower. Those states were tested for stability only in that functional, from which the others start. The d⁰ molecules of Cr, Ru and Os were tested too, unless a doubt says otherwise, but are taken as open shells only where all four functionals prefer that by 8 kJ/mol or more, since exact exchange favours it. Other singlet molecules are restricted and untested. r²SCAN has no exact exchange, and usually puts barriers too low. Spin–orbit coupling is left out, but for the levels of free O, OH and halogen atoms, which are from separate first-order PBE0 runs in our DFT code.", "thermal_terms": "Ideal gases at 1 bar, of rigid rotors with unscaled harmonic vibrations, each in one conformer. The entropy of modes under about 100 cm⁻¹ is damped by Grimme's formula. All the methods share these terms.", "rates": "Transition-state theory from the free reactants over each saddle, with Eckart's tunnelling. That is in series with their meeting, as hard spheres 5 Å across, and with the products' parting, by detailed balance with such a meeting (or for a single product, with its falling apart at kT/h). They're forward rates, in the limit of high pressure, with any complex in a steady state. An error of 10 kJ/mol changes one eightfold at 300 °C. The shared entropies' error can be tenfold too, and isn't in the spread."}, "known_errors": ["Against measurements on small molecules, ωB97M-V missed three of our five marks. Its reaction enthalpies are off by 7 kJ/mol on average (8%) in 27 cases with no transition metal, which passed, and by 20 (24%) in 14 with one, which missed. Its 16 rates of abstraction are off threefold on average, which passed. Its 12 other rates are off twentyfold, and their changes between like cases by 106%, which missed. The worst are its only two of transition metals: Ti(NMe2)4 with NH3 is ten million times too slow, for no known reason, and Fe(CO)4 with H2, which changes spin, 20,000 times too fast. Its 20 activation energies are off by 7 kJ/mol (42%), which missed. In that order CCSD(T), which lacks that Ti case, is off by 6%, 16%, elevenfold, eightfold and 21%. Four more cases have no calculated rate. Nearly all the rates are of silanes and germanes, and none is of Mo, W, Ru, Rh or Ir, nor of an exchange between centres, a silylation, an addition to an oxo or a transfer of O.", "In 47 random cases with a rate, most of them small, a separate search from other random starts gave one over ten times higher in 1 (2%), by 300,000 times, and over ten times lower in 2.", "DFT refines only the potential's lowest saddle for a stage, unless that fails. "], "molecules": {"MoCp2": {"spin": "triplet", "other_spins_over_it_kJ_mol": {"singlet, as one determinant that mixes spins (⟨S²⟩ is 0.99 in ωB97M-V), so the pure spin's gap can be twice this": {"ωB97M-V": 22.6, "PW6B95-D3(BJ)": 20.4, "PBE0-D3(BJ)": 22.7, "r²SCAN-D4": 25.3}}, "charges_e": ["Mo +0.36"], "dipole_D": 0.05, "symmetry_number": 10}, "SiH2Cl2": {"spin": "singlet", "reacting_bonds": ["Si–Cl 2.04 Å, order 1.18"], "charges_e": ["Si +0.35"], "dipole_D": 1.23, "symmetry_number": 2}, "Mo(SiH2Cl)Cp2Cl": {"spin": "singlet", "reacting_bonds": ["Mo–Si 2.48 Å, order 0.80", "Mo–Cl 2.46 Å, order 0.83"], "charges_e": ["Mo +0.38"], "dipole_D": 5.59, "symmetry_number": 1}}, "the_parted_bond_in_the_product": "Si–Cl 2.77 Å, order 0.14", "reaction_enthalpy_at_298_K_kJ_mol": {"ωB97M-V": -125.1, "PW6B95-D3(BJ)": -146.1, "PBE0-D3(BJ)": -136.7, "r²SCAN-D4": -132.2, "range": "21.0 kJ/mol, 16% of their mean size", "signs": "agree"}, "of_which_zero_point_kJ_mol": 15.9, "reaction_entropy_at_298_K_J_mol_K": -200.7, "ωB97M-V_reaction_free_energy_at_1_bar_kJ_mol": {"100 °C": -50.2, "200 °C": -30.3, "300 °C": -10.6, "400 °C": 9.0}, "paths": [{"whole_spin": "singlet", "tries": 192, "path": "The lowest that one search found. A lower one may exist.", "another_search": "Those tries were in two searches, and the other's path is 0.4 powers of ten slower at 300 °C in ωB97M-V.", "stages": [{"saddle_between": "the reactants' complex and the product, by descents in DFT", "imaginary_mode_cm-1": "145i", "enthalpy_over_the_free_reactants_at_298_K_kJ_mol": {"ωB97M-V": 30.4, "PW6B95-D3(BJ)": 15.4, "PBE0-D3(BJ)": 26.0, "r²SCAN-D4": 29.3, "range": "15.0 kJ/mol, 59% of their mean size", "signs": "agree"}, "of_which_zero_point_kJ_mol": 5.3, "entropy_at_298_K_J_mol_K": -184.0, "parting": ["Si–Cl 2.05 Å, order 1.09"], "forming": ["Mo–Si 3.54 Å, order 0.10", "Mo–Cl 3.17 Å, order 0.13"], "charge_on_the_first_reactants_atoms_e": 0.0, "spin_on_them": -0.06, "structure_Å": "Mo 0.00 0.00 0.00; C 0.17 1.70 -1.54; H -0.38 1.72 -2.48; C -0.25 2.29 -0.31; H -1.19 2.83 -0.17; C 0.74 2.06 0.68; H 0.73 2.43 1.70; C 1.79 1.31 0.06; H 2.72 1.00 0.54; C 1.44 1.09 -1.32; H 2.05 0.59 -2.07; C -0.62 -2.17 -0.45; H -1.23 -2.46 -1.30; C -1.10 -1.86 0.86; H -2.15 -1.88 1.16; C 0.00 -1.54 1.70; H -0.04 -1.31 2.77; C 1.18 -1.65 0.90; H 2.20 -1.50 1.25; C 0.80 -2.04 -0.43; H 1.48 -2.25 -1.26; Cl -4.51 1.72 2.78; Si -2.72 1.11 1.97; H -2.30 -0.08 2.72; H -1.82 2.27 2.06; Cl -3.11 0.64 0.01"}]}, {"whole_spin": "triplet", "tries": 244, "path": "The lowest found. A lower one may exist.", "stages": [{"imaginary_mode_cm-1": "138i", "enthalpy_over_the_free_reactants_at_298_K_kJ_mol": {"ωB97M-V": -2.1, "PW6B95-D3(BJ)": -18.7, "PBE0-D3(BJ)": -14.2, "r²SCAN-D4": -17.1, "range": "16.6 kJ/mol, 127% of their mean size", "signs": "agree"}, "of_which_zero_point_kJ_mol": 9.0, "entropy_at_298_K_J_mol_K": -178.6, "parting": ["Si–Cl 2.65 Å, order 0.28"], "forming": ["Mo–Si 2.49 Å, order 0.78", "Mo–Cl 2.61 Å, order 0.68"], "other_bonds_between_the_two": ["C–Si 2.83 Å, order 0.14"], "charge_on_the_first_reactants_atoms_e": 0.51, "spin_on_them": 1.83, "structure_Å": "Mo 0.00 0.00 0.00; C 1.17 -1.94 1.15; H 2.25 -2.09 1.06; C 0.19 -2.56 0.36; H 0.37 -3.25 -0.45; C -1.08 -1.98 0.70; H -2.05 -2.28 0.31; C -0.88 -1.08 1.79; H -1.66 -0.55 2.33; C 0.53 -1.01 2.03; H 1.02 -0.42 2.80; C 0.54 1.95 -1.20; H 1.12 1.91 -2.12; C 1.07 2.05 0.11; H 2.13 2.12 0.37; C -0.02 2.03 1.03; H 0.05 2.09 2.12; C -1.22 1.89 0.28; H -2.23 1.83 0.68; C -0.88 1.84 -1.10; H -1.58 1.83 -1.93; Cl 1.36 -0.97 -2.00; Si -1.28 -0.81 -1.98; H -1.28 -2.27 -2.22; H -1.12 -0.08 -3.26; Cl -3.34 -0.46 -1.54"}], "lowest_complexes_found": [{"what": "the reactants' complex", "enthalpy_over_the_free_reactants_at_298_K_kJ_mol": {"ωB97M-V": -15.1, "PW6B95-D3(BJ)": -18.1, "PBE0-D3(BJ)": -17.0, "r²SCAN-D4": -13.8, "range": "4.3 kJ/mol, 27% of their mean size", "signs": "agree"}, "entropy_at_298_K_J_mol_K": -137.4, "parting": ["Si–Cl 2.04 Å, order 1.15"], "forming": ["Mo–Si 4.39 Å, order 0.00", "Mo–Cl 4.42 Å, order 0.00"], "charge_on_the_first_reactants_atoms_e": -0.02, "spin_on_them": 1.98}]}], "rates": {"whole_spin": "triplet", "°C": [100, 200, 300, 400], "log10_rate_constant_cm3_per_molecule_and_s": {"ωB97M-V": [-15.4, -15.3, -15.1, -15.0], "PW6B95-D3(BJ)": [-13.1, -13.5, -13.6, -13.7], "PBE0-D3(BJ)": [-13.7, -13.9, -14.0, -14.1], "r²SCAN-D4": [-13.3, -13.6, -13.8, -13.9], "range": [2.3, 1.8, 1.5, 1.3]}, "ωB97M-V_log10_chance_per_collision": [-5.9, -5.8, -5.7, -5.6], "ωB97M-V_limited_at_300_°C_by": "a saddle", "ωB97M-V_tunnelling_factor_at_the_highest_saddle": [1.0, 1.0, 1.0, 1.0]}, "doubts": ["A single product has to lose its energy in collisions, so at a reactor's low pressure the rate can be far lower, or the product may fall apart in another way.", "Some of these results are doubtful; see the notes after them."], "notes_on_the_results": {"doubts": ["The singlet saddle mixes spins (⟨S²⟩ is 0.80 in ωB97M-V, for 0), so one determinant describes it poorly, and nothing was projected out.", "The rate is the triplet path's, which the products in their lowest spins can reach only by a change of spin. That crossing wasn't calculated, and can make it far slower, unless they can first form in that spin at little cost.", "Its highest saddle lies below the free reactants in electronic energy, where transition-state theory overstates the rate. No barrier was sought on the way into the complex before it."]}, "run_times": ["search over shapes, conformers and spins, with the learned potential OrbMol-v2, 2 runs (5 to 21 atoms): 13 to 271 s each on 4 vCPUs (AMD EPYC, Intel Xeon).", "ωB97X-D3(BJ) relaxations and vibrations, and single points in four functionals, in PySCF (21 atoms): 5,452 s on 8 vCPUs (AMD EPYC).", "ωB97X-D3(BJ) relaxations and vibrations, and single points in four functionals, in PySCF (5 atoms): 66 s on 4 vCPUs (AMD EPYC).", "search over shapes, conformers and spins, with the learned potential OrbMol-v2 (26 atoms): 348 s on 16 vCPUs (AMD EPYC).", "ωB97X-D3(BJ) relaxations and vibrations, and single points in four functionals, in PySCF (26 atoms): 6,464 s on 16 vCPUs (AMD EPYC).", "search for a reaction's path, with the learned potential OrbMol-v2, 4 runs (26 atoms): 1,107 to 1,447 s each on 16 vCPUs (AMD EPYC, Intel Xeon).", "ωB97X-D3(BJ) saddle search and vibrations, and single points in four functionals, in PySCF, 2 runs (26 atoms): 3,678 to 5,285 s each on 16 vCPUs (AMD EPYC, Intel Xeon).", "ωB97X-D3(BJ) single points along a path, and a saddle search from its top, in PySCF (26 atoms): 20,996 s on 16 vCPUs (Intel Xeon).", "ωB97X-D3(BJ) relaxation of a complex, its vibrations, and single points in four functionals, in PySCF (26 atoms): 9,758 s on 16 vCPUs (Intel Xeon)."]}